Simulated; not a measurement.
{"formula": "Y3MgNi14", "space_group": "R3m", "property": "Bader charges", "method": {"name": "r²SCAN, with Bader's analysis of the density", "program": "our DFT code", "known_error": "In our tests on over 100 crystals, our DFT code's and VASP's mean charges of an element differed by 0.01 e in the median, and by about 0.3 e at most, in perchlorates, where our DFT code's match a calculation with all the electrons."}, "notes": ["Sites are numbered by element in the order of the structure's list, and are given only where an element's atoms differ by 0.05 e or more.", "A Bader charge is not an oxidation state: in a salt it's usually smaller, and in an alloy it also counts how the atoms share the space.", "Our own script averages the atoms' charges, and gives any maximum of the density on a bond between two like atoms of a non-metal or metalloid to those atoms.", "Electrons between the atoms, as in an electride, count as an atom's unless the density has a maximum there."], "caution": "The crystal's structure or ground state is in some doubt; see the notes after the results.", "values": {"mean_charges_e": {"Y": 1.67, "Mg": 1.56, "Ni": -0.47}, "charges_of_unlike_sites_e": {"Y1": 1.57, "Y2": 1.72, "Y3": 1.72, "Ni1": -0.36, "Ni2": -0.35, "Ni3": -0.72, "Ni4": -0.34, "Ni5": -0.37, "Ni6": -0.52, "Ni7": -0.36, "Ni8": -0.59}, "mean_basin_volumes_Å3": {"Y": 14.1, "Mg": 5.9, "Ni": 13.9}}, "structure": {"cell": {"a": 4.86, "c": 35.54}, "sites": [["Y", "3a", 0, 0, 0], ["Y", "3a", 0, 0, 0.0997], ["Y", "3a", 0, 0, 0.2054], ["Mg", "3a", 0, 0, 0.2978], ["Ni", "3a", 0, 0, 0.4285], ["Ni", "3a", 0, 0, 0.539], ["Ni", "3a", 0, 0, 0.6501], ["Ni", "3a", 0, 0, 0.7617], ["Ni", "3a", 0, 0, 0.8727], ["Ni", "9b", 0.1657, 0.8343, 0.3737], ["Ni", "9b", 0.1668, 0.8332, 0.4841], ["Ni", "9b", 0.1668, 0.8332, 0.5944]], "relaxed_in": "r²SCAN", "starting_structure": "a guess, made by putting other elements into another crystal's structure, and relaxing or resizing it with learned potentials"}, "ground_state": {"method": "r²SCAN", "program": "our DFT code", "energy_above_hull_meV_per_atom": 3, "magnetic_order": "ferromagnetic", "kind_of_order_is_decided_in_this_method": false}, "notes_on_the_results": {"notes": ["The remaining notes are on the crystal's structure and ground state.", "The magnetic order is undecided, since the lowest states are too close to rank with confidence. DFT often gives a metal weak moments that the real one lacks, so this one's may not be real."]}, "run_times": {"this_property": ["Our DFT code, r²SCAN single point with Bader charges (18 atoms, 400 k-points, spin-polarised): 91 s on 16 vCPUs (AMD EPYC)."]}}